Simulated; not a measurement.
{"material": "R-3c AlF₃(0001) on R-3 ZnPdF₆(0001)", "family": "junctions of semiconductors and insulators", "design": {"substrate": "ZnPdF6", "film": "AlF3", "fit": 1}, "method": "One abrupt interface between two stoichiometric slabs in vacuum, at 0 K, with the film strained to the substrate. Indices are on the axes of each space group's standard setting. Each crystal was relaxed beforehand in r²SCAN+rVV10 in VASP. The learned potential PET-MAD ranked its faces and endings, and with D3 chose the arrangement, and but for magnetic metals and some other magnets set the film's thinning and inner displacements and each slab's far face, which DFT holds as they are. r²SCAN+rVV10 in our DFT code (PAW, 480 eV, dipole correction) relaxed up to 6 Å on each side of the interface, and the same atoms of each slab alone, for up to three pairs of endings. The values are those of the pair with the highest work of separation less the cost of its two cuts, which is the potential's less what the bare slabs gain in DFT. Band edges are those of the unstrained bulk crystals in HSE06, plus any spin–orbit shift from r²SCAN in VASP, lined up by the atoms' potentials in each slab's middle, and followed to the interface along any field there.", "check_against_measurements": {"summary": "The valence offsets were compared with published measurements on 103 pairs, whatever face was measured, and the conduction offsets on 40, many of them derived from measured gaps. They were 0.91 and 0.93 eV off (root mean square). Half of the valence offsets were within 0.38 eV, but 19 missed by over 1 eV, and the worst by 3.9 eV. Sorted afterwards, those with a face that is said to be made neutral by a partly filled plane, or with a warning of a field, did no better than predicting no change, and those with a gap of over 6 eV were about 1.2 eV off. The work and the dipole are unchecked. About a fifth of the library was added after this comparison: most of its magnets, ordered alloys and semimetals, every crystal of over 24 atoms, and those with Pr, Nd or a noble gas.", "properties": {"valence offset": {"bar": "missed, with a mean error in a change of 0.92 eV, against a bar of 0.35 and 1.76 for predicting no change", "least_change_taken_as_resolved": "0.95 eV"}, "conduction offset": {"bar": "missed, with a mean error in a change of 0.70 eV, against a bar of 0.35 and 1.42 for predicting no change", "least_change_taken_as_resolved": "0.95 eV"}}}, "known_limit": "Our DFT code often warns that a k-mesh, which is shifted off Γ, lacks the crystal's symmetry. For 107 bulk crystals with that warning, the HSE06 gaps were within 0.1 eV of VASP's. Its effect on the slabs is untested.", "warnings": ["Nothing tests how far the two crystals would react in time, or whether this interface could be grown. Other faces, endings or oxygen contents can give very different values."], "caution": "Some of these results are doubtful; see the notes after them.", "substrate": {"formula": "ZnPdF6", "space_group": "R-3", "lattice_lengths_A": [4.864, 4.864, 13.649], "face": "(0001)", "cells_in_the_ending": 2, "outer_planes_before_relaxing": "Zn, F₆ at 1.2 Å, Pd₂ at 2.3 Å", "on_the_relaxed_bare_face": "each element's outermost atom lies at a depth of 0.0 Å for F, 0.9 Å for Zn and 1.2 Å for Pd", "hse06_gap_eV": 3.9, "r2scan_rvv10_gap_without_spin_orbit_coupling_eV": 2.19, "spin_orbit_coupling_included": true, "bare_ionisation_energy_eV": 11.53, "bare_electron_affinity_eV": 7.63}, "film": {"formula": "AlF3", "space_group": "R-3c", "lattice_lengths_A": [4.795, 4.795, 12.48], "face": "(0001)", "cells_in_the_ending": 2, "outer_planes_before_relaxing": "F, Al at 1.0 Å, F₅ at 2.1 Å", "on_the_relaxed_bare_face": "each element's outermost atom lies at a depth of 0.0 Å for F and 1.6 Å for Al", "note": "The lattice lengths are the unstrained crystal's, and the bare levels the strained film's.", "hse06_gap_eV": 10.75, "r2scan_rvv10_gap_without_spin_orbit_coupling_eV": 9.22, "spin_orbit_coupling_included": false, "bare_ionisation_energy_eV": 13.41, "bare_electron_affinity_eV": 2.66}, "fit": "2 cells of AlF₃(0001) on 2 of ZnPdF₆(0001), with [11-20] along [11-20], in 41.0 Å² and 136 atoms; the film is strained by +1.4% and +1.4% in the plane and −0.9% along its normal", "values": {"valence_offset_eV": -0.43, "conduction_offset_eV": 6.42, "work_of_separation_J_per_m2": 1.85, "shortest_distance_across_A": 1.85, "interface_dipole_eV": 1.45, "alignment": "straddling (type I), with the lower conduction edge in ZnPdF₆ and the higher valence edge in ZnPdF₆"}, "standard_errors": {}, "definitions": {"valence_offset_eV": "The film's valence edge less the substrate's.", "conduction_offset_eV": "The film's conduction edge less the substrate's.", "work_of_separation_J_per_m2": "The energy to part the interface into two relaxed slabs, with the film still strained.", "shortest_distance_across_A": "The shortest distance between an atom of the substrate and one of the film.", "interface_dipole_eV": "How far joining raises the film's levels against the substrate's, from where a common vacuum level puts them."}, "search": ["the learned potential PET-MAD, with D3's dispersion, relaxed 64 placings of 2 pairs of endings, and has a work of separation of 1.85 J/m² for this one", "ZnPdF₆(0001) is made neutral by a partly filled outer plane, and ends, before relaxing and in 2 cells of its face, in Zn, F₆ at 1.2 Å, Pd₂ at 2.3 Å", "AlF₃(0001) is made neutral by a partly filled outer plane, and ends, before relaxing and in 2 cells of its face, in F, Al at 1.0 Å, F₅ at 2.1 Å"], "other_endings": ["in the same DFT with AlF₃ ending in F₃, Al₂ at 1.0 Å, F₆ at 2.1 Å, which ranks 1.13 J/m² behind: valence offset −2.57 eV, conduction offset +4.27 eV, dipole +0.33 eV and work of separation 0.76 J/m², with a bare ionisation energy of 14.44 eV for AlF₃ and Al–F nearest across (its joined cell's furthest atom, of F, moved 1.85 Å; less sure, for a field in a slab, states deep in a bare slab's gap, a rearranged joined cell, a rearranged bare slab and the start of a reaction or of mixing)"], "bonding": "shortest distance across 1.85 Å (Al–F, the film's atom first); contacts within 1.17 times their covalent radii and 0.7 Å of both atoms' shortest: Al–F 7.3 per nm² at 1.85–1.91 Å, F–Zn 7.3 per nm² at 1.92–1.93 Å", "structure": {"cell_A": [[-2.432, 4.213, 0.0], [-7.297, -4.213, 0.0], [0.0, 0.0, 50.4]], "symbols": "Zn F F F F F F Pd Pd F F F F F F Zn Zn F F F F F F Pd Pd F F F F F F Zn Zn F F F F F F Pd Pd F F F F F F Zn Zn F F F F F F Pd Pd F F F F F F Zn F Al F F F F F Al Al F F F F F F Al Al F F F F F F Al Al F F F F F F Al Al F F F F F F Al Al F F F F F F Al Al F F F F F F Al Al F F F F F F Al Al F F F F F Al F", "substrate_atoms": 64, "positions_from_the_learned_potential_A": [[-4.81, -2.77, 7.45], [-3.09, -0.06, 6.66], [-5.51, 1.53, 6.6], [-3.21, 2.84, 6.73], [-8.18, -0.1, 6.63], [-0.92, 1.42, 6.68], [-5.94, -1.47, 6.54], [-4.74, 2.87, 7.75], [-7.46, -1.48, 7.72], [-4.09, 1.43, 8.94], [-1.61, -0.02, 8.95], [-4.06, -1.4, 8.79], [-6.5, -2.8, 8.81], [-6.56, -0.01, 8.79], [-1.61, 2.78, 8.97], [-4.85, 0.02, 10.08], [-2.45, 4.2, 10.11], [-3.2, 2.77, 11.22], [-3.23, 0.06, 11.22], [-0.87, 1.39, 11.22], [-5.63, -1.45, 11.22], [-8.09, 0.06, 11.22], [-5.73, 1.39, 11.22], [-2.43, 1.4, 12.34], [-4.86, -2.81, 12.34], [-1.66, 0.04, 13.46], [-1.64, 2.75, 13.46], [-4.0, 1.42, 13.46], [-6.53, 0.04, 13.46], [-4.07, -1.46, 13.46], [-6.43, -2.79, 13.46], [-2.43, -1.4, 14.61], [-7.3, -1.4, 14.61], [-8.06, -2.85, 15.77], [-3.23, 2.87, 15.77], [-8.17, -0.02, 15.77], [-5.63, 1.36, 15.77], [-5.66, -1.35, 15.77], [-3.3, -0.02, 15.77], [-0.0, 0.0, 16.89], [-4.86, 0.0, 16.89], [-1.66, 2.85, 18.01], [-6.5, -2.87, 18.01], [-1.56, 0.02, 18.01], [-4.1, -1.36, 18.01], [-4.07, 1.35, 18.01], [-6.43, 0.02, 18.01], [-2.43, 1.41, 19.12], [-4.86, -2.8, 19.15], [-8.08, 0.01, 20.34], [-0.86, 1.48, 20.36], [-5.76, -1.4, 20.33], [-3.17, -0.02, 20.34], [-5.65, 1.54, 20.36], [-3.22, 2.82, 20.3], [-7.3, -1.38, 21.44], [-2.33, -1.35, 21.44], [-6.46, -2.64, 22.6], [-6.44, -0.11, 22.59], [-8.86, -1.45, 22.68], [-3.95, 1.69, 22.77], [-1.32, -0.15, 22.64], [-3.86, -1.29, 22.57], [-5.44, -1.41, 23.87], [-3.09, 2.81, 43.86], [-3.05, 2.86, 42.23], [-0.08, 0.09, 41.5], [-2.14, 1.64, 41.45], [-7.09, -1.6, 41.51], [-5.15, 0.4, 41.62], [-4.58, 2.76, 41.44], [-7.82, -2.66, 40.45], [-5.34, 1.45, 40.35], [-8.38, -1.34, 39.33], [-6.41, -3.03, 39.38], [-1.51, 0.37, 39.4], [-3.48, -1.34, 39.42], [-3.91, 1.2, 39.36], [-6.45, 0.44, 39.42], [-7.87, 0.08, 38.36], [-2.94, 0.06, 38.35], [-2.5, 1.46, 37.3], [-1.97, -1.06, 37.34], [-9.29, -0.22, 37.29], [-4.96, -2.74, 37.31], [-6.83, -1.0, 37.33], [-4.39, -0.25, 37.33], [-2.97, 2.88, 36.27], [-5.4, -1.34, 36.27], [-1.0, 0.07, 35.24], [-1.52, 2.57, 35.24], [-3.96, 1.78, 35.24], [-5.87, 0.07, 35.24], [-3.95, -1.64, 35.24], [-6.39, -2.44, 35.24], [-7.83, -2.74, 34.21], [-5.4, 1.47, 34.21], [-2.51, -1.34, 33.18], [-4.42, 0.37, 33.18], [-1.98, 1.17, 33.18], [-7.37, -1.34, 33.18], [-6.85, -3.84, 33.18], [-6.85, 1.17, 33.18], [-2.97, 0.07, 32.15], [-7.83, 0.07, 32.15], [-3.43, 1.47, 31.12], [-1.52, -0.24, 31.12], [-3.96, -1.03, 31.12], [-5.87, -2.74, 31.12], [-6.38, -0.24, 31.12], [-8.82, -1.03, 31.12], [-2.97, 2.87, 30.09], [-5.4, -1.34, 30.09], [-4.93, 0.06, 29.05], [-4.4, -2.41, 29.06], [-4.43, 2.55, 29.09], [-0.1, 0.06, 29.06], [-1.98, 1.76, 29.08], [-6.84, -1.67, 29.07], [-5.4, 1.47, 27.98], [-7.84, -2.74, 28.0], [-3.39, -1.34, 26.94], [-3.94, 1.17, 26.99], [-6.45, 0.36, 27.08], [-8.42, -1.32, 27.07], [-6.41, -3.05, 26.96], [-1.52, 0.33, 26.99], [-2.95, 0.07, 25.9], [-7.87, 0.01, 25.95], [-7.21, 1.26, 24.89], [-4.41, -0.14, 24.94], [-2.44, 1.48, 24.83], [-1.98, -1.09, 24.89], [-7.02, -1.23, 25.06], [-2.96, 2.89, 23.84], [-9.35, -0.15, 24.84]], "relaxed_positions_A": [[-4.81, -2.77, 7.45], [-3.09, -0.06, 6.66], [-5.51, 1.53, 6.6], [-3.21, 2.84, 6.73], [-8.18, -0.1, 6.63], [-0.92, 1.42, 6.68], [-5.94, -1.47, 6.54], [-4.74, 2.87, 7.75], [-7.46, -1.48, 7.72], [-4.09, 1.43, 8.94], [-1.61, -0.02, 8.95], [-4.06, -1.4, 8.79], [-6.5, -2.8, 8.81], [-6.56, -0.01, 8.79], [-1.61, 2.78, 8.97], [-4.85, 0.02, 10.08], [-2.45, 4.2, 10.11], [-3.2, 2.77, 11.22], [-3.23, 0.06, 11.22], [-0.87, 1.39, 11.22], [-5.63, -1.45, 11.22], [-8.09, 0.06, 11.22], [-5.73, 1.39, 11.22], [-2.43, 1.4, 12.34], [-4.86, -2.81, 12.34], [-1.66, 0.04, 13.46], [-1.64, 2.75, 13.46], [-4.0, 1.42, 13.46], [-6.53, 0.04, 13.46], [-4.07, -1.46, 13.46], [-6.43, -2.79, 13.46], [-2.43, -1.4, 14.61], [-7.3, -1.4, 14.61], [-8.06, -2.85, 15.77], [-3.23, 2.87, 15.77], [-8.17, -0.02, 15.77], [-5.63, 1.36, 15.77], [-5.66, -1.35, 15.77], [-3.3, -0.02, 15.77], [0.0, 0.0, 16.89], [-4.86, 0.0, 16.89], [-1.66, 2.85, 18.01], [-6.5, -2.87, 18.01], [-1.56, 0.02, 18.01], [-4.1, -1.36, 18.01], [-4.07, 1.35, 18.01], [-6.43, 0.02, 18.01], [-2.43, 1.4, 19.15], [-4.86, -2.81, 19.18], [-8.11, -0.03, 20.31], [-0.83, 1.46, 20.33], [-5.8, -1.39, 20.29], [-3.18, -0.05, 20.34], [-5.66, 1.54, 20.35], [-3.26, 2.81, 20.29], [-7.32, -1.39, 21.43], [-2.36, -1.37, 21.45], [-6.46, -2.66, 22.54], [-6.42, -0.12, 22.51], [-8.88, -1.45, 22.62], [-3.89, 1.65, 22.7], [-1.36, -0.16, 22.61], [-3.89, -1.33, 22.57], [-5.43, -1.36, 23.88], [-3.09, 2.8, 43.79], [-3.05, 2.84, 42.16], [-0.09, 0.08, 41.44], [-2.15, 1.62, 41.38], [-7.1, -1.61, 41.44], [-5.16, 0.39, 41.55], [-4.59, 2.74, 41.37], [-7.82, -2.68, 40.38], [-5.34, 1.44, 40.28], [-8.39, -1.36, 39.26], [-6.42, -3.04, 39.31], [-1.52, 0.35, 39.34], [-3.48, -1.35, 39.35], [-3.92, 1.19, 39.29], [-6.46, 0.42, 39.36], [-7.87, 0.06, 38.29], [-2.94, 0.05, 38.28], [-2.5, 1.44, 37.23], [-1.98, -1.07, 37.27], [-9.3, -0.24, 37.22], [-4.96, -2.75, 37.24], [-6.84, -1.02, 37.27], [-4.4, -0.26, 37.26], [-2.98, 2.86, 36.21], [-5.41, -1.35, 36.21], [-1.01, 0.05, 35.17], [-1.53, 2.56, 35.18], [-3.96, 1.76, 35.18], [-5.87, 0.05, 35.17], [-3.96, -1.65, 35.18], [-6.4, -2.45, 35.18], [-7.84, -2.76, 34.15], [-5.41, 1.46, 34.15], [-2.52, -1.35, 33.12], [-4.43, 0.35, 33.11], [-1.99, 1.15, 33.12], [-7.38, -1.35, 33.12], [-6.86, -3.86, 33.11], [-6.85, 1.15, 33.12], [-2.98, 0.05, 32.08], [-7.84, 0.05, 32.08], [-3.44, 1.46, 31.05], [-1.53, -0.25, 31.05], [-3.96, -1.05, 31.05], [-5.87, -2.76, 31.05], [-6.39, -0.25, 31.05], [-8.83, -1.05, 31.05], [-2.98, 2.86, 30.02], [-5.41, -1.35, 30.02], [-4.95, 0.05, 28.99], [-4.41, -2.43, 28.98], [-4.42, 2.56, 28.99], [-0.1, 0.05, 28.98], [-1.99, 1.75, 29.01], [-6.85, -1.67, 28.99], [-5.4, 1.45, 27.94], [-7.85, -2.75, 27.95], [-3.43, -1.36, 26.9], [-3.92, 1.18, 26.94], [-6.39, 0.32, 26.95], [-8.38, -1.33, 26.97], [-6.41, -3.05, 26.89], [-1.53, 0.36, 26.9], [-2.97, 0.06, 25.89], [-7.85, 0.02, 25.89], [-7.25, 1.29, 24.82], [-4.39, -0.08, 24.86], [-2.43, 1.47, 24.78], [-1.99, -1.08, 24.83], [-7.05, -1.22, 24.92], [-2.96, 2.86, 23.85], [-9.36, -0.18, 24.79]], "largest_force_eV_per_A": 0.087}, "notes_on_the_results": {"warnings": ["Alone, the slab of ZnPdF₆ has states deep in its gap, as a face that isn't fully reconstructed does. Its bare levels, the dipole and the work may therefore be far from a real surface's, and so may the line-up where the crystals hardly bond.", "AlF₃'s bare levels, and so the dipole, are those of its partly filled plane, and may be far from a real surface's. So may the line-up, where the crystals hardly bond.", "The joined cell has rearranged, moving an atom of Zn in ZnPdF₆ by 1.5 Å and an atom of F in AlF₃ by 2.4 Å, and another search could end elsewhere.", "The crystals have begun to react or mix, and the values include that. These atoms have lost at least half of their shortest bonds to their own crystal, and are bonded to the other: 1 F of ZnPdF₆ (from Zn to Al) and 1 F of AlF₃ (from Al to Zn).", "Alone, the slab of ZnPdF₆ has rearranged, moving an atom of Zn by 1.9 Å. Its bare levels are that slab's, and the work is measured against it.", "Alone, the slab of AlF₃ has rearranged, moving an atom of F by 1.5 Å. Its bare levels are that slab's, and the work is measured against it."]}, "run_times": ["structure search with the learned potential PET-MAD and D3 (136 atoms): 1,187 s on 16 vCPUs (AMD EPYC).", "r²SCAN+rVV10 potentials and edges of a bulk crystal in our DFT code, 2 runs (8 atoms): 8 to 9 s each on 16 vCPUs (AMD EPYC).", "HSE06 band edges of a bulk crystal in our DFT code, 2 runs (8 atoms): 10 to 15 s each on 16 vCPUs (AMD EPYC, Intel Xeon).", "r²SCAN+rVV10 relaxation of a slab in our DFT code, 5 runs (64 to 136 atoms): 46 to 918 s each on 16 vCPUs (AMD EPYC, Intel Xeon).", "r²SCAN+rVV10 single point of a slab in our DFT code, 5 runs (64 to 136 atoms): 32 to 155 s each on 16 vCPUs (AMD EPYC)."]}